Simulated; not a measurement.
{"formula": "Cd2GeP4", "space_group": "Pnma", "property": "Bader charges", "method": {"name": "r²SCAN, with Bader's analysis of the density", "program": "our DFT code", "known_error": "In our tests on over 100 crystals, our DFT code's and VASP's mean charges of an element differed by 0.01 e in the median, and by about 0.3 e at most, in perchlorates, where our DFT code's match a calculation with all the electrons."}, "notes": ["Sites are numbered by element in the order of the structure's list, and are given only where an element's atoms differ by 0.05 e or more.", "A Bader charge is not an oxidation state: in a salt it's usually smaller, and in an alloy it also counts how the atoms share the space.", "Our own script averages the atoms' charges, and gives any maximum of the density on a bond between two like atoms of a non-metal or metalloid to those atoms."], "values": {"mean_charges_e": {"Cd": 0.66, "Ge": 0.71, "P": -0.51}, "charges_of_unlike_sites_e": {"P1": -0.19, "P2": -0.81, "P3": -0.51}, "mean_basin_volumes_Å3": {"Cd": 20.7, "Ge": 16.7, "P": 23.8}}, "structure": {"cell": {"a": 7.056, "b": 7.043, "c": 12.35}, "sites": [["Cd", "8d", 0.0914, 0.0185, 0.1331], ["Ge", "4c", 0.418, 0.25, 0.9206], ["P", "4c", 0.0959, 0.25, 0.4168], ["P", "4c", 0.0992, 0.25, 0.9621], ["P", "8d", 0.0433, 0.5151, 0.6708]], "relaxed_in": "r²SCAN", "starting_structure": "a guess, made by putting other elements into another crystal's structure, and relaxing or resizing it with learned potentials"}, "ground_state": {"method": "r²SCAN", "program": "our DFT code", "energy_above_hull_meV_per_atom": 31, "magnetic_order": "none"}, "notes_on_the_results": {"notes": ["The remaining notes are on the crystal's structure and ground state.", "At its size, the gap in r²SCAN is typically 20 to 40% too narrow, by our tests, and can be under half the real one."]}, "run_times": {"this_property": ["Our DFT code, r²SCAN single point with Bader charges (28 atoms, 64 k-points): 18 s on 16 vCPUs (AMD EPYC)."]}}